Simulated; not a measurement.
{"formula": "Ra2YBiO6", "space_group": "Fm-3m", "property": "orbital make-up of the electronic states", "method": {"name": "r²SCAN, with Löwdin's projections of the states", "program": "our DFT code", "known_error": "In our tests on 61 crystals, our DFT code and VASP agreed within 0.05 eV on a centre and 1 point on a share nine times in ten, but another choice of orbitals often changes a share by 10 to 60% of itself, and typically moves a centre by 0.1 eV, or by 0.3 for an early metal's d and 0.7 for a metal's p."}, "notes": ["Our DFT code projects the states on free atoms' orbitals, made orthogonal by Löwdin's method, and our own script averages over energy, so counts and shares are approximate.", "A shell's centre is the mean energy of the middle 80% of its filled states, over all its element's atoms, and its marks are the means around their 10% and 90% points. Its count includes its share of the bonds, so a formally empty shell has one too.", "What a shell has below the lowest energy that is counted, as in the 2s bands of N, O and F, is left out, so its count can be short.", "Energies are from the valence-band top, and states are counted down to −12 eV, or −17 for Bi 6s. A shell may have gaps between its marks, so its centre is a mean and needn't be a level. Weight in a distant band can pull a mark far out, and the centre too.", "The shares of the highest filled and the lowest empty state are means over any states that are degenerate with them. Those within 0.3 eV can differ, since a flatter band nearby can outweigh that state.", "The rest of the states lies in shells that aren't named, such as most elements' outer s, or in no orbital, as between the atoms. Most metals' empty p shells aren't projected on, so their neighbours' counts and shares take in part of that weight.", "The empty d shell of Ra is projected on for the shares, and not for the counts.", "The d shells of Ra and Y are wide enough to take in part of the neighbours' states, so their weight in the filled states can be too high.", "These states are calculated without spin–orbit coupling, which would split Bi 6p.", "The remaining notes are on the crystal's structure and ground state.", "Nearly all the compounds of Ra from which the hull is built are copies of like elements' compounds, so a missing competing phase is likelier than usual.", "The gap in r²SCAN is typically 20 to 30% too narrow, by our tests."], "structure": {"cell": {"a": 8.685}, "sites": [["Ra", "8c", 0.25, 0.25, 0.25], ["Y", "4a", 0, 0, 0], ["Bi", "4b", 0.5, 0.5, 0.5], ["O", "24e", 0.2574, 0, 0]], "relaxed_in": "r²SCAN", "starting_structure": "a guess, made by putting other elements into another crystal's structure, with its cell estimated from like compounds, by learned potentials and a fit to DFT's volumes"}, "values": {"filled_shells": {"Y 4d": {"electrons_per_atom": 1.4, "centre_eV": -2.12, "lower_mark_eV": -6.4, "upper_mark_eV": -1.1}, "Bi 6s": {"electrons_per_atom": 0.9, "centre_eV": -8.19, "lower_mark_eV": -8.4, "upper_mark_eV": -8.0}, "Bi 6p": {"electrons_per_atom": 1.1, "centre_eV": -3.52, "lower_mark_eV": -4.4, "upper_mark_eV": -2.9}, "O 2p": {"electrons_per_atom": 5.1, "centre_eV": -1.34, "lower_mark_eV": -3.8, "upper_mark_eV": -0.3}}, "shares_within_0.3_eV_of_the_valence_band_top_percent": {"O 2p": 96, "Ra 6d": 1, "the rest": 2}, "shares_within_0.3_eV_of_the_conduction_band_bottom_percent": {"O 2p": 45, "Bi 6s": 30, "Y 4d": 11, "the rest": 13}, "shares_of_the_highest_filled_state_percent": {"O 2p": 99, "the rest": 1}, "shares_of_the_lowest_empty_state_percent": {"O 2p": 43, "Bi 6s": 26, "the rest": 32}}, "ground_state": {"method": "r²SCAN", "program": "our DFT code", "energy_above_hull_meV_per_atom": 0, "magnetic_order": "none"}, "notes_on_the_results": {"notes": ["The remaining notes are on the crystal's structure and ground state.", "The crystal's relaxation began in space group R-3 with 10 atoms in the primitive cell, and ended within 0.03 Å of the higher symmetry of space group Fm-3m."]}, "run_times": {"this_property": ["Our DFT code, r²SCAN single point with density of states, 2 runs (10 atoms, 5×5×5 k-mesh, 11×11×11 k-mesh for the density of states): 9 s each on 16 vCPUs (AMD EPYC).", "Of these, the runs added for the analysis of the shells (methods run: r²SCAN) used 2.4 vCPU-minutes.", "Of these, the runs added for the analysis of the band edges (methods run: r²SCAN) used 2.4 vCPU-minutes.", "A calculation may also rest on runs that weren't added for it."]}}